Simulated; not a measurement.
{"property": "local vibrational modes of a defect", "host": "zinc-blende CdTe", "formula": "CdTe", "defect": "Cl on a site of Te paired with Na on a site of Cd", "symbol": "Cl_Te–Na_Cd", "charge": "0", "space_group_of_the_host": "F-43m", "series": ["Local modes of Na on a site of Cd paired with another defect, in zinc-blende CdTe", "Local modes of Cl_Te–Na_Cd in zinc-blende CdTe, by charge", "Local modes of Cl_Te–Na_Cd(0) across hosts"], "method": "Every value is calculated by DFT, and not measured, in the plane-wave PAW program VASP 6.6.1, and is in the meta-GGA r²SCAN unless it's under another method's name. The cell has 64 sites, on the lattice of r²SCAN in our DFT code, with a shifted 2×2×2 k-mesh, a cutoff of 500 eV and the PAW files Cd_GW, Cl_GW, Na_pv and Te_GW. Each run began with a rough one in PBEsol. The form and spin that it starts from were the lowest at this charge in HSE06, in a search of many sites, shapes and spins in our DFT code, on an earlier build, in which this charge is stable for some Fermi levels. That leaves out states whose carrier spreads into the host's bands. Such a search misses a lower form in about 4% of cases. r²SCAN relaxed that start, and moved each light atom (Na#2 and Cl#1) by ±0.02 Å along three axes. The other force constants began as the perfect supercell's in r²SCAN, with guessed springs for new bonds. Those that a local mode needs were then calculated, by further moves along it, until at least 95% of it lay along calculated moves. That analysis is by our own code. To compare methods, r²SCAN, the screened hybrid HSE06 and the GGAs PBEsol and RPBE were each set to relax the defect in a cell of 64 sites with one k-point, and to move it there along the highest of those modes, up to three (only the highest of a degenerate set), allowing for a small change in their shape. All keep that one lattice. Each method's own would change its values. There is no dispersion term, spin–orbit coupling, temperature or zero-point expansion of the lattice.", "lab_check": "For modes of heavier atoms, r²SCAN passed a check against 45 measured lines in semiconductors, with none in an oxide. It found no mode for one. Its harmonic values of the rest were 2.0% off on average and 9% at worst, and its changes between defects in one host were 8% off, with the right sign in 269 of the 270 that were over 3%. HSE06 was about 2% off, and PBEsol and RPBE 3 to 4% too low. Over both H and heavier atoms, 45 isotope shifts were 4.6% off. Most of the measured lines were read in abstracts, reviews and tables, and no mode in a gap of the host's bands was among them.", "known_error": "No larger cell was tried in this host. In silicon, a cell of this size with this k-mesh mostly gave wavenumbers up to 3% lower than one of 216 sites, and another structure for H beside Pt or Ag. Harder PAW files at 950 eV changed 115 defects' modes by 0.5% on average and 7% at most. Moving every atom changed three defects' by at most 0.2%. A mode near a band's edge can count as local in one cell and not in another, and one can be missed if it's weakly localised, above all in a gap, or if it lies mostly on a displaced neighbour. Under 1,000 cm⁻¹ HSE06's values, which come from its forces, are now and then rough. ", "definitions": "A local mode here lies outside the perfect crystal's phonon bands (over 1% above their top, or in a gap and 2.5% clear of them), and has at least 30% of its kinetic energy on the light atoms and their neighbours. The defect's other atoms may have modes of their own, which are given apart, and only where they were calculated and lie over 2% above the bands. The point group is that of the atoms within about 3 Å of the defect, to 0.05 Å. Modes that it makes degenerate are given as one, at their mean, since the cell's shape and its k-points can split them, and can lower the point group too. Wavenumbers are harmonic unless they're called anharmonic, and are for each element's commonest isotope. Whether a mode shows in infrared absorption or Raman scattering isn't calculated. A light atom's force constants and own wavenumbers are with every other atom held, along its three principal axes, and aren't lines of a spectrum. Its quartiles are those of the wavenumbers among which its kinetic energy along that axis is shared once all atoms move. Inside the host's bands these are rough, since they rest mostly on the perfect crystal's force constants, and are no sharp lines. A small v is a vacancy.", "notes": ["A light atom's bond is 1.0% off that of the search, whose cell had 216 sites, so this cell may be too small for it."], "structure_in_r²SCAN": {"shape": "One Cl lies 0.48 Å from a 4-fold site of Te, with 1 Na at 2.69 Å and 3 Cd at 2.86 to 2.89 Å. One Na lies 0.63 Å from a 4-fold site of Cd, with 1 Cl at 2.69 Å and 3 Te at 3.04 Å. Those two atoms are 2.69 Å apart.", "point_group": "C3v", "atoms_Å": {"Cl#1": "0.000 0.000 0.000", "Na#2": "1.548 -1.548 1.558", "Cd#3": "-1.476 -1.962 -1.472", "Cd#4": "1.971 1.484 -1.477", "Cd#5": "-1.486 1.489 1.981", "Te#6": "0.327 -3.516 3.525", "Te#7": "3.518 -3.514 0.333", "Te#8": "3.518 -0.324 3.523"}, "largest_force_left_eV/Å": 0.008}, "electrons_in_r²SCAN": {"net_spin_μB": 0, "least_gap_within_one_spin_at_the_k_point_eV": 2.0, "energies_of_other_net_spins_above_it_unrelaxed_with_64_sites_and_one_k_point_eV": {"2 μB": 1.95}}, "top_of_the_host's_phonon_bands_in_r²SCAN": "158 cm⁻¹, from the force constants of a perfect cell of 216 sites. Those lack the long-range field of the longest longitudinal optical waves, which may lie higher, or in a gap. Without that field a gap among the optical bands can also close, and a mode in it then isn't listed.", "local_modes": [{"r²SCAN_wavenumber_cm⁻¹": 210, "degeneracy": 1, "lies": "32% above the host's phonon bands", "motion": "It's shared by Cl#1 and Na#2.", "shares_of_its_kinetic_energy": {"Na#2": 0.72, "Cl#1": 0.24}, "moves_for_a_longest_of_1": {"Cl#1": "-0.27 0.27 -0.27", "Na#2": "0.57 -0.58 0.58"}, "changes_of_bonds_with_those_moves": {"Cl#1–Na#2": 1.47, "Na#2–Te#6": -0.57, "Na#2–Te#8": -0.56, "Na#2–Te#7": -0.56}, "direction_of_Na#2's_move": "0° from a ⟨111⟩ direction", "isotopes_in_r²SCAN": [{"change": "³⁷Cl in place of ³⁵Cl at Cl#1", "wavenumber_cm⁻¹": 208, "shift_cm⁻¹": -1.3}], "by_method_with_64_sites_and_one_k_point_cm⁻¹": {"r²SCAN": 214, "HSE06": 196, "PBEsol": 187, "RPBE": 229}, "methods'_range_as_%_of_their_mean": 20.3}, {"r²SCAN_wavenumber_cm⁻¹": 161, "degeneracy": 2, "split_in_this_cell_into_cm⁻¹": [162, 161], "lies": "2% above the host's phonon bands, but so near them that the longest longitudinal optical waves, which the cell lacks, may reach it", "shares_of_its_kinetic_energy": {"Na#2": 0.52, "Te#6": 0.05, "Te#7": 0.05, "Te#8": 0.05, "Cd#5": 0.03, "Cd#4": 0.03, "Cd#3": 0.02}, "by_method_with_64_sites_and_one_k_point_cm⁻¹": {"r²SCAN": 160, "HSE06": 162, "PBEsol": 152, "RPBE": 163}, "methods'_range_as_%_of_their_mean": 6.9}], "light_atoms_in_r²SCAN": [{"atom": "Na#2", "neighbours_Å": {"Cl#1": 2.688, "Te#6": 3.038, "Te#8": 3.04, "Te#7": 3.04}, "principal_axes": [{"axis": "-0.57 0.58 -0.58", "force_constant_eV/Å²": 2.9, "own_wavenumber_cm⁻¹": 185, "quartiles_cm⁻¹": [130, 210, 210]}, {"axis": "0.82 0.48 -0.33", "force_constant_eV/Å²": 1.8, "own_wavenumber_cm⁻¹": 146, "quartiles_cm⁻¹": [150, 160, 160]}, {"axis": "-0.09 0.66 0.74", "force_constant_eV/Å²": 1.79, "own_wavenumber_cm⁻¹": 145, "quartiles_cm⁻¹": [150, 160, 160]}]}, {"atom": "Cl#1", "neighbours_Å": {"Na#2": 2.688, "Cd#3": 2.863, "Cd#4": 2.876, "Cd#5": 2.89}, "principal_axes": [{"axis": "-0.58 0.56 -0.60", "force_constant_eV/Å²": 2.58, "own_wavenumber_cm⁻¹": 142, "quartiles_cm⁻¹": [110, 120, 150]}, {"axis": "0.52 0.81 0.25", "force_constant_eV/Å²": 1.48, "own_wavenumber_cm⁻¹": 107, "quartiles_cm⁻¹": [100, 100, 110]}, {"axis": "0.62 -0.17 -0.76", "force_constant_eV/Å²": 1.38, "own_wavenumber_cm⁻¹": 103, "quartiles_cm⁻¹": [100, 100, 100]}]}], "bonds_by_method_with_64_sites_and_one_k_point_Å": {"Cl#1–Na#2": {"r²SCAN": 2.691, "HSE06": 2.711, "PBEsol": 2.727, "RPBE": 2.656}}, "host_crystal": {"primitive_cell_Å": ["3.2787 -3.2787 0.0000", "-3.2787 0.0000 -3.2787", "3.2787 3.2787 0.0000"], "supercell_matrices": {"64 sites": [[-2, -4, -2], [-2, 0, 2], [-2, 0, -2]]}}, "run_times": ["r²SCAN relaxation, force constants and local modes, in VASP, in the small cell, on a 2×2×2 k-mesh (64 atoms): 12,421 s on 32 vCPUs (Intel Xeon).", "r²SCAN relaxation and displacements, in VASP, in the small cell (64 atoms): 583 s on 32 vCPUs (Intel Xeon).", "HSE06 relaxation and displacements, in VASP, in the small cell (64 atoms): 3,102 s on 32 vCPUs (AMD EPYC).", "PBEsol relaxation and displacements, in VASP, in the small cell (64 atoms): 409 s on 32 vCPUs (Intel Xeon).", "RPBE relaxation and displacements, in VASP, in the small cell (64 atoms): 599 s on 32 vCPUs (AMD EPYC).", "r²SCAN single point at another spin, in VASP, in the small cell (64 atoms): 155 s on 32 vCPUs (Intel Xeon)."]}